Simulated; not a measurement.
{"material": "I4/mmm Cs₂HgO₂(001) on F-43m CdS(110)", "family": "junctions of semiconductors and insulators", "design": {"substrate": "CdS F-43m", "film": "Cs2HgO2", "fit": 1}, "method": "One abrupt interface between two stoichiometric slabs in vacuum, at 0 K, with the film strained to the substrate. Indices are on the axes of each space group's standard setting. Each crystal was relaxed beforehand in r²SCAN+rVV10 in VASP. The learned potential PET-MAD ranked its faces and endings, and with D3 chose the arrangement, and but for magnetic metals and some other magnets set the film's thinning and inner displacements and each slab's far face, which DFT holds as they are. r²SCAN+rVV10 in our DFT code (PAW, 480 eV, dipole correction) relaxed up to 6 Å on each side of the interface, and the same atoms of each slab alone, for up to three pairs of endings. The values are those of the pair with the highest work of separation less the cost of its two cuts, which is the potential's less what the bare slabs gain in DFT. Band edges are those of the unstrained bulk crystals in HSE06, plus any spin–orbit shift from r²SCAN in VASP, lined up by the atoms' potentials in each slab's middle, and followed to the interface along any field there.", "check_against_measurements": {"summary": "The valence offsets were compared with published measurements on 103 pairs, whatever face was measured, and the conduction offsets on 40, many of them derived from measured gaps. They were 0.91 and 0.93 eV off (root mean square). Half of the valence offsets were within 0.38 eV, but 19 missed by over 1 eV, and the worst by 3.9 eV. Sorted afterwards, those with a face that is said to be made neutral by a partly filled plane, or with a warning of a field, did no better than predicting no change, and those with a gap of over 6 eV were about 1.2 eV off. The work and the dipole are unchecked. About a fifth of the library was added after this comparison: most of its magnets, ordered alloys and semimetals, every crystal of over 24 atoms, and those with Pr, Nd or a noble gas.", "properties": {"valence offset": {"bar": "missed, with a mean error in a change of 0.92 eV, against a bar of 0.35 and 1.76 for predicting no change", "least_change_taken_as_resolved": "0.95 eV"}, "conduction offset": {"bar": "missed, with a mean error in a change of 0.70 eV, against a bar of 0.35 and 1.42 for predicting no change", "least_change_taken_as_resolved": "0.95 eV"}}}, "known_limit": "Our DFT code often warns that a k-mesh, which is shifted off Γ, lacks the crystal's symmetry. For 107 bulk crystals with that warning, the HSE06 gaps were within 0.1 eV of VASP's. Its effect on the slabs is untested.", "warnings": ["Nothing tests how far the two crystals would react in time, or whether this interface could be grown. Other faces, endings or oxygen contents can give very different values."], "caution": "Some of these results are doubtful; see the notes after them.", "substrate": {"formula": "CdS", "space_group": "F-43m", "lattice_lengths_A": [5.862, 5.862, 5.862], "face": "(110)", "cells_in_the_ending": 1, "outer_planes_before_relaxing": "CdS, CdS at 2.1 Å", "on_the_relaxed_bare_face": "each element's outermost atom lies at a depth of 0.0 Å for S and 0.7 Å for Cd", "hse06_gap_eV": 2.11, "r2scan_rvv10_gap_without_spin_orbit_coupling_eV": 1.5, "spin_orbit_coupling_included": true, "bare_ionisation_energy_eV": 6.7, "bare_electron_affinity_eV": 4.59}, "film": {"formula": "Cs2HgO2", "space_group": "I4/mmm", "lattice_lengths_A": [4.358, 4.358, 14.579], "face": "(001)", "cells_in_the_ending": 1, "outer_planes_before_relaxing": "Cs, O at 0.4 Å, Hg at 2.4 Å", "on_the_relaxed_bare_face": "each element's outermost atom lies at a depth of 0.0 Å for Cs, 0.6 Å for O and 2.5 Å for Hg", "note": "The lattice lengths are the unstrained crystal's, and the bare levels the strained film's.", "hse06_gap_eV": 3.41, "r2scan_rvv10_gap_without_spin_orbit_coupling_eV": 2.44, "spin_orbit_coupling_included": true, "bare_ionisation_energy_eV": 3.32, "bare_electron_affinity_eV": -0.09}, "fit": "4 cells of Cs₂HgO₂(001) on 3 of CdS(110), with [1-10] along [001], in 72.9 Å² and 126 atoms; the film is strained by +0.9% and −4.9% in the plane and +2.2% along its normal", "values": {"valence_offset_eV": 1.7, "conduction_offset_eV": 2.99, "work_of_separation_J_per_m2": 0.19, "shortest_distance_across_A": 3.64, "interface_dipole_eV": -1.68, "alignment": "staggered (type II), with the lower conduction edge in CdS and the higher valence edge in Cs₂HgO₂"}, "standard_errors": {"valence_offset_eV": 0.2, "conduction_offset_eV": 0.2, "interface_dipole_eV": 0.2}, "definitions": {"valence_offset_eV": "The film's valence edge less the substrate's.", "conduction_offset_eV": "The film's conduction edge less the substrate's.", "work_of_separation_J_per_m2": "The energy to part the interface into two relaxed slabs, with the film still strained.", "shortest_distance_across_A": "The shortest distance between an atom of the substrate and one of the film.", "interface_dipole_eV": "How far joining raises the film's levels against the substrate's, from where a common vacuum level puts them.", "standard_errors": "Rough allowances for tied endings, a field in a slab, charge in r²SCAN's bands or a semimetal's gap on the k-mesh. They aren't statistical, and leave out the method's own error."}, "search": ["the learned potential PET-MAD, with D3's dispersion, relaxed 32 placings, and has a work of separation of 0.33 J/m² for this one", "CdS ends, before relaxing and in one cell of its face, in CdS, CdS at 2.1 Å", "Cs₂HgO₂ ends, before relaxing and in one cell of its face, in Cs, O at 0.4 Å, Hg at 2.4 Å"], "other_endings": [], "bonding": "shortest distance across 3.64 Å (Cs–S, the film's atom first); contacts within 1.17 times their covalent radii and 0.7 Å of both atoms' shortest: Cs–S 5.5 per nm² at 3.64–3.93 Å, Cs–Cd 2.7 per nm² at 4.07–4.17 Å", "structure": {"cell_A": [[0.0, 5.862, 0.0], [-12.435, 0.0, 0.0], [0.0, 0.0, 57.6]], "symbols": "Cd S Cd S Cd S Cd S Cd S Cd S Cd S Cd S Cd S Cd S Cd S Cd S Cd S Cd S Cd S Cd S Cd S Cd S Cd S Cd S Cd S Cd S Cd S Cd S Cd S Cd S Cd S Cd S Cd S Cd S Cd S Cd S Cd S Cs O Hg O Cs Cs O Hg O Cs Cs O Hg O Cs Cs O Hg O Cs Cs O Hg O Cs Cs O Hg O Cs Cs O Hg O Cs Cs O Hg O Cs Cs O Hg O Cs Cs O Hg O Cs Cs O Hg O Cs Cs O Hg O Cs", "substrate_atoms": 66, "positions_from_the_learned_potential_A": [[-8.28, 0.44, 7.29], [-6.21, 1.59, 6.64], [-6.21, 2.96, 8.74], [-8.28, 4.42, 8.91], [-8.29, 0.05, 10.97], [-6.21, 1.51, 10.88], [-6.22, 2.93, 12.98], [-8.29, 4.4, 12.98], [-8.29, 0.0, 15.06], [-6.22, 1.47, 15.06], [-6.22, 2.93, 17.13], [-8.29, 4.4, 17.13], [-8.29, 0.0, 19.2], [-6.22, 1.47, 19.2], [-6.22, 2.93, 21.27], [-8.29, 4.4, 21.27], [-8.3, 0.06, 23.24], [-6.22, 1.52, 23.4], [-6.24, 3.0, 25.48], [-8.31, 4.44, 25.35], [-8.33, 0.5, 26.88], [-6.24, 1.6, 27.59], [-4.14, 0.44, 7.29], [-2.06, 1.59, 6.64], [-2.07, 2.96, 8.74], [-4.14, 4.42, 8.91], [-4.14, 0.05, 10.97], [-2.07, 1.51, 10.88], [-2.07, 2.93, 12.98], [-4.15, 4.4, 12.98], [-4.15, 0.0, 15.06], [-2.07, 1.47, 15.06], [-2.07, 2.93, 17.13], [-4.15, 4.4, 17.13], [-4.15, 0.0, 19.2], [-2.07, 1.47, 19.2], [-2.07, 2.93, 21.27], [-4.15, 4.4, 21.27], [-4.15, 0.06, 23.24], [-2.07, 1.51, 23.4], [-2.08, 2.99, 25.48], [-4.16, 4.43, 25.34], [-4.16, 0.49, 26.86], [-2.1, 1.62, 27.62], [-12.43, 0.44, 7.29], [-10.36, 1.59, 6.64], [-10.36, 2.96, 8.74], [-12.43, 4.42, 8.91], [-12.43, 0.05, 10.97], [-10.36, 1.51, 10.88], [-10.36, 2.93, 12.98], [0.0, 4.4, 12.98], [0.0, 0.0, 15.06], [-10.36, 1.47, 15.06], [-10.36, 2.93, 17.13], [0.0, 4.4, 17.13], [0.0, 0.0, 19.2], [-10.36, 1.47, 19.2], [-10.36, 2.93, 21.27], [0.0, 4.4, 21.27], [-0.0, 0.05, 23.25], [-10.37, 1.52, 23.4], [-10.39, 3.0, 25.48], [-0.02, 4.45, 25.37], [-0.03, 0.49, 26.94], [-10.39, 1.63, 27.63], [-0.21, 3.15, 50.96], [-0.21, 0.22, 50.32], [-0.22, 0.22, 48.36], [-0.22, 0.22, 46.39], [-0.22, 3.15, 45.89], [-0.22, 0.22, 43.41], [-0.22, 3.15, 42.91], [-0.22, 3.15, 40.93], [-0.22, 3.15, 38.94], [-0.22, 0.22, 38.45], [-0.22, 3.15, 35.96], [-0.23, 0.22, 35.46], [-0.22, 0.22, 33.48], [-0.2, 0.21, 31.53], [-0.2, 3.11, 30.7], [-6.43, 3.15, 50.96], [-6.43, 0.22, 50.32], [-6.44, 0.22, 48.36], [-6.44, 0.22, 46.39], [-6.44, 3.15, 45.89], [-6.44, 0.22, 43.41], [-6.44, 3.15, 42.91], [-6.44, 3.15, 40.93], [-6.44, 3.15, 38.94], [-6.44, 0.22, 38.45], [-6.44, 3.15, 35.96], [-6.44, 0.22, 35.51], [-6.43, 0.23, 33.53], [-6.41, 0.25, 31.59], [-6.41, 3.16, 30.84], [-3.32, 0.22, 50.96], [-3.32, 3.15, 50.32], [-3.33, 3.15, 48.36], [-3.33, 3.15, 46.39], [-3.33, 0.22, 45.89], [-3.33, 3.15, 43.41], [-3.33, 0.22, 42.91], [-3.33, 0.22, 40.93], [-3.33, 0.22, 38.94], [-3.33, 3.15, 38.45], [-3.33, 0.22, 35.96], [-3.34, 3.15, 35.51], [-3.31, 3.16, 33.54], [-3.29, 3.17, 31.59], [-3.31, 0.25, 30.88], [-9.54, 0.22, 50.96], [-9.54, 3.15, 50.32], [-9.54, 3.15, 48.36], [-9.55, 3.15, 46.39], [-9.55, 0.22, 45.89], [-9.55, 3.15, 43.41], [-9.55, 0.22, 42.91], [-9.55, 0.22, 40.93], [-9.55, 0.22, 38.94], [-9.55, 3.15, 38.45], [-9.55, 0.22, 35.96], [-9.56, 3.15, 35.52], [-9.55, 3.16, 33.54], [-9.53, 3.17, 31.6], [-9.51, 0.25, 30.91]], "relaxed_positions_A": [[-8.28, 0.44, 7.29], [-6.21, 1.59, 6.64], [-6.21, 2.96, 8.74], [-8.28, 4.42, 8.91], [-8.29, 0.05, 10.97], [-6.21, 1.51, 10.88], [-6.22, 2.93, 12.98], [-8.29, 4.4, 12.98], [-8.29, 0.0, 15.06], [-6.22, 1.47, 15.06], [-6.22, 2.93, 17.13], [-8.29, 4.4, 17.13], [-8.29, 0.0, 19.2], [-6.22, 1.47, 19.2], [-6.22, 2.93, 21.27], [-8.29, 4.4, 21.27], [-8.3, 0.05, 23.28], [-6.23, 1.51, 23.39], [-6.23, 2.98, 25.49], [-8.31, 4.43, 25.38], [-8.31, 0.47, 26.97], [-6.23, 1.61, 27.62], [-4.14, 0.44, 7.29], [-2.06, 1.59, 6.64], [-2.07, 2.96, 8.74], [-4.14, 4.42, 8.91], [-4.14, 0.05, 10.97], [-2.07, 1.51, 10.88], [-2.07, 2.93, 12.98], [-4.15, 4.4, 12.98], [-4.15, 0.0, 15.06], [-2.07, 1.47, 15.06], [-2.07, 2.93, 17.13], [-4.15, 4.4, 17.13], [-4.15, 0.0, 19.2], [-2.07, 1.47, 19.2], [-2.07, 2.93, 21.27], [-4.15, 4.4, 21.27], [-4.15, 0.05, 23.27], [-2.07, 1.51, 23.39], [-2.07, 2.97, 25.5], [-4.15, 4.43, 25.37], [-4.16, 0.46, 26.95], [-2.1, 1.63, 27.65], [-12.43, 0.44, 7.29], [-10.36, 1.59, 6.64], [-10.36, 2.96, 8.74], [-12.43, 4.42, 8.91], [-12.43, 0.05, 10.97], [-10.36, 1.51, 10.88], [-10.36, 2.93, 12.98], [0.0, 4.4, 12.98], [0.0, 0.0, 15.06], [-10.36, 1.47, 15.06], [-10.36, 2.93, 17.13], [0.0, 4.4, 17.13], [0.0, 0.0, 19.2], [-10.36, 1.47, 19.2], [-10.36, 2.93, 21.27], [0.0, 4.4, 21.27], [-0.01, 0.04, 23.29], [-10.37, 1.51, 23.39], [-10.39, 2.97, 25.5], [-0.02, 4.45, 25.41], [-0.02, 0.45, 27.05], [-10.38, 1.64, 27.65], [-0.21, 3.16, 50.92], [-0.21, 0.22, 50.29], [-0.22, 0.22, 48.32], [-0.22, 0.22, 46.35], [-0.22, 3.15, 45.86], [-0.22, 0.22, 43.37], [-0.22, 3.15, 42.87], [-0.22, 3.15, 40.89], [-0.22, 3.15, 38.9], [-0.22, 0.22, 38.41], [-0.22, 3.15, 35.92], [-0.22, 0.22, 35.4], [-0.21, 0.21, 33.43], [-0.2, 0.21, 31.47], [-0.2, 3.12, 30.76], [-6.43, 3.16, 50.92], [-6.43, 0.22, 50.29], [-6.43, 0.22, 48.32], [-6.44, 0.22, 46.35], [-6.43, 3.15, 45.86], [-6.43, 0.22, 43.37], [-6.44, 3.15, 42.87], [-6.44, 3.15, 40.89], [-6.44, 3.15, 38.9], [-6.43, 0.22, 38.41], [-6.43, 3.15, 35.92], [-6.44, 0.22, 35.47], [-6.42, 0.23, 33.5], [-6.41, 0.24, 31.54], [-6.42, 3.16, 30.9], [-3.32, 0.22, 50.92], [-3.32, 3.16, 50.29], [-3.32, 3.15, 48.32], [-3.33, 3.15, 46.35], [-3.33, 0.22, 45.86], [-3.32, 3.15, 43.37], [-3.33, 0.22, 42.87], [-3.33, 0.22, 40.89], [-3.33, 0.22, 38.9], [-3.33, 3.15, 38.41], [-3.32, 0.22, 35.92], [-3.33, 3.15, 35.47], [-3.3, 3.16, 33.5], [-3.28, 3.17, 31.55], [-3.31, 0.25, 30.92], [-9.54, 0.22, 50.92], [-9.54, 3.16, 50.29], [-9.54, 3.15, 48.32], [-9.54, 3.15, 46.35], [-9.54, 0.22, 45.86], [-9.54, 3.15, 43.37], [-9.55, 0.22, 42.87], [-9.54, 0.22, 40.89], [-9.54, 0.22, 38.9], [-9.54, 3.15, 38.41], [-9.54, 0.22, 35.92], [-9.55, 3.15, 35.48], [-9.55, 3.16, 33.51], [-9.54, 3.17, 31.56], [-9.52, 0.24, 30.95]], "largest_force_eV_per_A": 0.018}, "notes_on_the_results": {"warnings": ["In r²SCAN's narrower gaps the two crystals' bands overlap, so charge that passes between them may make the offsets too small."]}, "run_times": ["structure search with the learned potential PET-MAD and D3 (126 atoms): 268 s on 16 vCPUs (AMD EPYC).", "r²SCAN+rVV10 potentials and edges of a bulk crystal in our DFT code, 2 runs (2 to 5 atoms): 7 to 13 s each on 16 vCPUs (AMD EPYC, Intel Xeon).", "HSE06 band edges of a bulk crystal in our DFT code, 2 runs (2 to 5 atoms): 7 to 11 s each on 16 vCPUs (AMD EPYC, Intel Xeon).", "r²SCAN+rVV10 relaxation of a slab in our DFT code, 3 runs (60 to 126 atoms): 43 to 664 s each on 16 vCPUs (AMD EPYC).", "r²SCAN+rVV10 single point of a slab in our DFT code, 3 runs (60 to 126 atoms): 35 to 210 s each on 16 vCPUs (AMD EPYC, Intel Xeon)."]}